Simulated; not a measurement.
{"property": "cleavage with guests", "host": "Al", "host_structure": "fcc", "plane": "(1 1 1)", "guest": "C between sites", "coverage": "3.63 per nm², which is 1 in 4 of the plane's own cells", "series": ["The cleavage of fcc Al on (1 1 1), with guests between sites, 1 in 4 cells", "The cleavage of fcc Al on (1 1 1), with C between sites"], "definition": "The guests lie in an ordered sheet at the cut. The work of separation is the energy to part the crystal at a cut, per unit area, and so is the sum of the two new faces' energies. The rigid one moves the two sides apart with no atom relaxed, and the traction is its slope with the opening. The relaxed work's change for each guest is the guest's energy on the new face less that in the crystal, which is the segregation energy in Rice and Wang's theory of embrittlement. A negative one weakens the crystal. The number of guests is fixed, as in a fast fracture, and every cell is neutral. The relaxed work takes them from their lowest form in the crystal to their lowest on a face, and the rigid one parts the crystal as it has relaxed around them. The rigid values are those of one cut. The cut one layer further along, or one that leaves the guests on the other half, can be weaker. Other defects of the same atoms in the crystal, such as a guest on a host atom's site, with that atom pushed out, weren't searched, and may be lower. The z axis is the plane's normal, so a slab's upper face is (1 1 1).", "method": "r²SCAN in VASP 6.6.1 (a patched build), on 28 sites that are 16.1 Å thick, in a cell of 5.64 × 5.64 Å at 60°, with about 12.5 Å of vacuum once they're apart. The learned potential PET-MAD ranked the plane's cuts, of which r²SCAN's lowest was taken, and searched the clean faces for a reconstruction in this cell. It then relaxed the guest from a grid over the faces and from just under them, and from the crystal's empty spheres near the cut, in 140 relaxations. r²SCAN relaxed the lowest forms, and every value and structure here is DFT's. In the crystal the plane's lattice and the cell's lean were held, and its height relaxed on the coarser mesh, so the traction at no opening isn't quite zero. Moments were tried with the guest in the crystal and on a face. Proposed forms in which a layer peels off, or a whole dense plane of a clean face slides onto other sites, were left out, since in a metastable crystal they begin another phase. The slab's middle, with 4 of its atoms, was held as in the crystal. The rest was relaxed on 48 k-points, and the energy is on 121 k-points, with Methfessel–Paxton smearing of 0.4 eV and, where its faces differ, a dipole correction. A relaxation had that only if the slab has a gap and its two vacuum levels differ by over 1 eV. The closed cell has the same points in the plane, and its cut was opened by lengthening its third vector, with fewer points along that as it opens, which can move the curve's tail by up to 3% of the work. All values are from plane waves to 600 eV and the PAW datasets Al and C_GW_new. Stresses were corrected for the basis's Pulay stress. The clean cells were run without spin. PBEsol, RPBE and r²SCAN+rVV10 repeated the key energies, and the traction at r²SCAN's peak, as single points on its structures, strained to their own lattices, but for r²SCAN+rVV10, which is on r²SCAN's. The other functionals had the starting moments of r²SCAN's magnetic states, and tried no others. Bader's charges are from critic2. Neighbours are listed out to 3.44 Å, or to 1.22 times the nearest one's distance if that is more, and gaps are those on the k-mesh. There is no spin–orbit coupling, zero-point motion or temperature.", "known_errors": "Values of this sort haven't been checked against measurements. In a few tests, a finer k-mesh, a thicker slab or single points in a second code, our DFT code, moved a guest's change in the relaxed work by about 0.01 eV, or under 1% of its cell's work. A harder search of 9 random cases moved none by over 0.01 eV. Those forms are included, but a face, or a guest on a site, may have a lower one too. The changes in the rigid work and the traction depend far more on the guest's form, and on how it lies to the cut: with N in AlN, two equally low forms give the first as 0.0 and −1.0 eV. ", "change_in_the_relaxed_work_eV_per_guest": {"r2SCAN": -0.19, "PBEsol": -0.09, "RPBE": -0.28, "r2SCAN+rVV10": -0.15}, "agreement_on_that_change": "The methods agree on the sign. They span 0.19 eV, or 107% of their mean size.", "change_in_the_relaxed_work_percent": {"r2SCAN": -6.0, "PBEsol": -2.6, "RPBE": -10.4, "r2SCAN+rVV10": -4.0}, "change_in_the_rigid_work_eV_per_guest": {"r2SCAN": 0.61, "PBEsol": 0.77, "RPBE": 0.51, "r2SCAN+rVV10": 0.66}, "change_in_the_peak_traction_percent": {"r2SCAN": 8.3, "PBEsol": 25.0, "RPBE": 20.0, "r2SCAN+rVV10": 8.9}, "agreement_on_the_traction's_change": "The methods agree on the sign. They span 16.7 percentage points, or 107% of their mean size.", "relaxed_work_of_separation_J_per_m2": {"with_guests": {"r2SCAN": 1.777, "PBEsol": 1.904, "RPBE": 1.356, "r2SCAN+rVV10": 2.12}, "clean": {"r2SCAN": 1.89, "PBEsol": 1.954, "RPBE": 1.514, "r2SCAN+rVV10": 2.2}}, "peak_traction_GPa": {"with_guests": {"r2SCAN": 14.7, "PBEsol": 15.2, "RPBE": 13.0, "r2SCAN+rVV10": 15.2}, "clean": {"r2SCAN": 13.6, "PBEsol": 12.1, "RPBE": 10.8, "r2SCAN+rVV10": 14.0}}, "cut": {"bonds_broken_in_the_cell": "12 Al–Al of 2.82 Å", "outermost_atoms": "4 Al on both faces", "gap_between_its_atomic_planes_ang": 2.3}, "perfect_crystal_r2SCAN": {"space_group": "Fm-3m (225)", "conventional_cell_to_which_the_indices_refer": {"a_ang": 3.988}, "atoms": [{"element": "Al", "neighbours_ang": "12 Al at 2.820", "bader_charge_e": 0.0}]}, "guest_in_the_crystal_r2SCAN": {"distance_from_the_cut's_middle_ang": 0.0, "neighbours_ang": "6 Al at 2.062", "bader_charge_e": -3.43, "expansion_along_the_normal_on_the_coarser_mesh_ang": 0.12, "that_on_the_finer_mesh_estimated_from_its_remaining_stress_ang": 0.17, "starts_on_the_coarser_mesh": [{"start": "one of the search's", "ended": "as the one given"}, {"start": "one of the search's", "energy_eV": 0.39, "distance_from_the_cut's_middle_ang": 0.46, "neighbours_ang": "4 Al at 1.913, 6 Al at 3.314, 3 Al at 3.344"}, {"start": "a shake of the best", "energy_eV": 0.0}], "structure": {"cell_ang": [[5.64, 0.0, 0.0], [2.82, 4.884, 0.0], [-2.82, -1.628, 16.235]], "atoms_ang": ["Al 1.420 0.849 1.223", "Al 2.831 1.623 3.521", "Al 4.240 2.437 5.825", "Al 5.650 3.252 8.127", "Al 7.060 4.067 10.429", "Al 8.469 4.881 12.733", "Al 9.880 5.655 15.032", "Al 2.796 3.232 1.223", "Al 4.240 4.066 3.543", "Al 5.651 4.881 5.825", "Al 7.060 5.694 8.127", "Al 8.469 6.508 10.429", "Al 9.880 7.322 12.711", "Al 11.325 8.156 15.032", "Al 4.240 0.810 1.248", "Al 5.649 1.623 3.521", "Al 7.060 2.438 5.825", "Al 8.470 3.252 8.127", "Al 9.880 4.066 10.429", "Al 11.291 4.881 12.733", "Al 12.700 5.694 15.006", "Al 5.684 3.232 1.223", "Al 7.060 4.067 3.521", "Al 8.469 4.881 5.825", "Al 9.880 5.694 8.127", "Al 11.291 6.508 10.429", "Al 12.700 7.321 12.733", "Al 14.076 8.156 15.032", "C 1.420 2.438 16.245"]}}, "guest_on_a_face_r2SCAN": {"face": "upper", "height_over_the_host's_outermost_atom_ang": -0.2, "neighbours_ang": "3 Al at 1.844, 1 Al at 2.058, 3 Al at 3.256", "bader_charge_e": -2.9, "work_function_eV": {"upper_face": 3.82, "lower_face": 4.12}, "starts_on_the_coarser_mesh": [{"start": "one of the search's", "ended": "as the one given"}, {"start": "one of the search's", "energy_eV": 0.43, "face": "upper", "height_over_the_host's_outermost_atom_ang": 0.86, "neighbours_ang": "3 Al at 1.901"}, {"start": "one of the search's", "energy_eV": 0.16, "face": "upper", "height_over_the_host's_outermost_atom_ang": -1.41, "neighbours_ang": "3 Al at 2.035, 3 Al at 2.114"}, {"start": "a shake of the best", "energy_eV": 0.0}], "structure": {"cell_ang": [[5.64, 0.0, 0.0], [2.82, 4.884, 0.0], [0.0, 0.0, 26.3]], "atoms_ang": ["Al 1.404 0.815 6.203", "Al 2.816 1.630 8.522", "Al 4.224 2.443 10.831", "Al 5.636 3.256 13.158", "Al 7.038 4.076 15.473", "Al 8.456 4.903 17.735", "Al 9.687 5.815 20.191", "Al 2.816 3.256 6.190", "Al 4.224 4.070 8.523", "Al 5.636 4.884 10.840", "Al 7.046 5.699 13.158", "Al 8.456 6.515 15.458", "Al 9.851 7.323 17.743", "Al 11.276 8.150 20.034", "Al 4.228 0.815 6.203", "Al 5.636 1.628 8.527", "Al 7.047 2.443 10.831", "Al 8.456 3.256 13.158", "Al 9.874 4.076 15.473", "Al 11.276 4.881 17.997", "Al 12.865 5.815 20.191", "Al 5.636 3.254 6.204", "Al 7.048 4.070 8.523", "Al 8.456 4.882 10.832", "Al 9.866 5.699 13.158", "Al 11.276 6.502 15.480", "Al 12.702 7.323 17.743", "Al 14.096 7.940 20.252", "C 5.636 4.889 20.054"]}}, "clean_slab_r2SCAN": {"work_function_eV": 4.08, "largest_move_from_the_crystal's_sites_ang": 0.04}, "rigid_opening_with_guests_r2SCAN": {"columns": ["opening_ang", "energy_J_per_m2", "traction_GPa"], "rows": ["0 | 0.0 | -0.73", "0.25 | 0.148 | 11.1", "0.45 | 0.409 | 14.4", "0.55 | 0.555 | 14.7", "0.65 | 0.702 | 14.6", "0.9 | 1.049 | 13.0", "1.4 | 1.571 | 7.86", "2.2 | 1.975 | 3.05", "apart | 2.247 | –"]}, "rigid_opening_clean_r2SCAN": {"columns": ["opening_ang", "energy_J_per_m2", "traction_GPa"], "rows": ["0 | 0.0 | 0.33", "0.25 | 0.172 | 11.3", "0.45 | 0.427 | 13.6", "0.65 | 0.695 | 12.9", "0.9 | 0.986 | 10.3", "1.4 | 1.387 | 5.84", "2.2 | 1.692 | 2.41", "apart | 1.893 | –"]}, "run_times": ["r²SCAN relaxation of the crystal, in VASP (1 atoms): 97 s on 16 vCPUs (AMD EPYC).", "a search of cuts and their faces on the learned potential PET-MAD (7 atoms): 77 s on 16 vCPUs (AMD EPYC).", "r²SCAN relaxation of a slab, in VASP (7 atoms): 46 s on 16 vCPUs (AMD EPYC).", "r²SCAN relaxation of a slab, from a shake, in VASP (7 atoms): 198 s on 16 vCPUs (AMD EPYC).", "a search of faces in a wider cell on the learned potential PET-MAD (28 atoms): 206 s on 16 vCPUs (AMD EPYC).", "r²SCAN relaxation of a slab, in VASP, 4 runs (28 to 29 atoms): 111 to 2,118 s each on 32 vCPUs (AMD EPYC).", "r²SCAN relaxation of a slab, from a shake, in VASP, 2 runs (28 to 29 atoms): 769 to 786 s each on 32 vCPUs (AMD EPYC, Intel Xeon).", "a search of a guest's sites on the learned potential PET-MAD (28 atoms): 66 s on 16 vCPUs (AMD EPYC).", "r²SCAN single point of the closed cell, in VASP, 3 runs (28 to 29 atoms): 97 to 241 s each on 32 vCPUs (AMD EPYC, Intel Xeon).", "r²SCAN single point of a slab, in VASP, 5 runs (28 to 29 atoms): 180 to 1,031 s each on 32 vCPUs (AMD EPYC).", "r²SCAN single point of a partly opened cut, in VASP, 13 runs (28 to 29 atoms): 197 to 490 s each on 32 vCPUs (AMD EPYC, Intel Xeon).", "PBEsol relaxation of the crystal, in VASP (1 atoms): 20 s on 16 vCPUs (AMD EPYC).", "PBEsol single point of the closed cell, in VASP, 2 runs (28 to 29 atoms): 165 to 291 s each on 32 vCPUs (AMD EPYC).", "PBEsol single point of a slab, in VASP, 4 runs (28 to 29 atoms): 73 to 194 s each on 32 vCPUs (AMD EPYC, Intel Xeon).", "PBEsol single point of a partly opened cut, in VASP, 2 runs (28 to 29 atoms): 100 to 199 s each on 32 vCPUs (AMD EPYC).", "RPBE relaxation of the crystal, in VASP (1 atoms): 23 s on 16 vCPUs (AMD EPYC).", "RPBE single point of the closed cell, in VASP, 2 runs (28 to 29 atoms): 101 to 102 s each on 32 vCPUs (AMD EPYC).", "RPBE single point of a slab, in VASP, 4 runs (28 to 29 atoms): 60 to 194 s each on 32 vCPUs (AMD EPYC, Intel Xeon).", "RPBE single point of a partly opened cut, in VASP, 2 runs (28 to 29 atoms): 137 to 147 s each on 32 vCPUs (AMD EPYC).", "r²SCAN+rVV10 single point of the closed cell, in VASP, 2 runs (28 to 29 atoms): 144 to 167 s each on 32 vCPUs (AMD EPYC, Intel Xeon).", "r²SCAN+rVV10 single point of a slab, in VASP, 4 runs (28 to 29 atoms): 183 to 583 s each on 32 vCPUs (AMD EPYC, Intel Xeon).", "r²SCAN+rVV10 single point of a partly opened cut, in VASP, 2 runs (28 to 29 atoms): 335 to 382 s each on 32 vCPUs (AMD EPYC).", "a search of a guest's sites under the faces on the learned potential PET-MAD (28 atoms): 27 s on 16 vCPUs (AMD EPYC).", "r²SCAN trial of moments, in VASP, 2 runs (29 atoms): 353 to 627 s each on 32 vCPUs (AMD EPYC).", "a search of a guest's sites in the crystal on the learned potential PET-MAD (28 atoms): 85 s on 16 vCPUs (Intel Xeon).", "r²SCAN relaxation of the crystal with its guest, in VASP, 2 runs (29 atoms): 239 to 368 s each on 32 vCPUs (AMD EPYC, Intel Xeon).", "r²SCAN relaxation of the crystal with its guest, from a shake, in VASP (29 atoms): 1,155 s on 32 vCPUs (AMD EPYC)."]}